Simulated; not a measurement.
{"formula": "Cm4NiRh3", "space_group": "Pmm2", "property": "orbital make-up of the electronic states", "method": {"name": "r²SCAN, with Löwdin's projections of the states", "program": "our DFT code", "known_error": "In our tests on 61 crystals, our DFT code and VASP agreed within 0.05 eV on a centre and 1 point on a share nine times in ten, but another choice of orbitals often changes a share by 10 to 60% of itself, and typically moves a centre by 0.1 eV, or by 0.3 for an early metal's d and 0.7 for a metal's p."}, "notes": ["Our DFT code projects the states on free atoms' orbitals, made orthogonal by Löwdin's method, and our own script averages over energy, so counts and shares are approximate.", "A shell's centre is the mean energy of the middle 80% of its filled states, over all its element's atoms, and its marks are the means around their 10% and 90% points. Its count includes its share of the bonds, so a formally empty shell has one too.", "Energies are from the Fermi level, and states are counted down to −12 eV, or −17 for Cm 6d. A shell may have gaps between its marks, so its centre is a mean and needn't be a level. Weight in a distant band can pull a mark far out, and the centre too.", "In reality the 5f states of Cm are much changed by spin–orbit coupling and by correlation, which are left out, so their figures are only a rough guide.", "Densities of states are of both spins, and are converged to about 5%, except beside narrow peaks and in dips. Those at the Fermi level are averaged over about 0.1 eV, so beside a steep edge they take in its tail.", "The rest of the states lies in shells that aren't named, such as most elements' outer s, or in no orbital, as between the atoms. Most metals' empty p shells aren't projected on, so their neighbours' counts and shares take in part of that weight.", "The d shell of Cm is wide enough to take in part of the neighbours' states, so its weight in the filled states and at the Fermi level can be too high.", "The remaining notes are on the crystal's structure and ground state.", "Nearly all the compounds of Cm from which the hull is built are copies of like elements' compounds, so a missing competing phase is likelier than usual.", "r²SCAN can choose the wrong magnetic order in a metal."], "structure": {"cell": {"a": 3.872, "b": 4.103, "c": 10.746}, "sites": [["Cm", "1a", 0, 0, 0], ["Cm", "1b", 0, 0.5, 0.2823], ["Cm", "1c", 0.5, 0, 0.502], ["Cm", "1d", 0.5, 0.5, 0.7816], ["Ni", "1a", 0, 0, 0.7186], ["Rh", "1b", 0, 0.5, 0.5667], ["Rh", "1c", 0.5, 0, 0.231], ["Rh", "1d", 0.5, 0.5, 0.0486]], "relaxed_in": "r²SCAN", "starting_structure": "a guess, made by putting other elements into another crystal's structure, with its cell estimated from like compounds, by learned potentials and a fit to DFT's volumes"}, "values": {"filled_shells": {"Cm 6d": {"electrons_per_atom": 2.1, "centre_eV": -2.41, "lower_mark_eV": -3.9, "upper_mark_eV": -0.7}, "Cm 5f": {"electrons_per_atom": 7.1, "centre_eV": -3.25, "lower_mark_eV": -3.7, "upper_mark_eV": -2.5}, "Ni 3d": {"electrons_per_atom": 8.9, "centre_eV": -1.68, "lower_mark_eV": -3.0, "upper_mark_eV": -1.0}, "Rh 4d": {"electrons_per_atom": 8.4, "centre_eV": -2.44, "lower_mark_eV": -3.8, "upper_mark_eV": -1.1}}, "states_at_the_fermi_level_per_eV_per_atom": 0.43, "mean_states_per_eV_per_atom_in_ranges_from_the_fermi_level": {"−1.5 to 0 eV": 1.16, "−0.3 to 0 eV": 0.34, "0 to 0.3 eV": 0.54, "0 to 1.5 eV": 0.79}, "shares_at_the_fermi_level_percent": {"Cm 6d": 46, "Rh 4d": 18, "Ni 3d": 8, "Cm 5f": 7, "the rest": 21}, "states_at_the_fermi_level_per_eV_per_atom_of_its_element": {"Cm 6d": 0.39, "Cm 5f": 0.064, "Ni 3d": 0.26, "Rh 4d": 0.21}}, "ground_state": {"method": "r²SCAN", "program": "our DFT code", "energy_above_hull_meV_per_atom": 8, "magnetic_order": "antiferromagnetic"}, "notes_on_the_results": {"notes": ["Within 1.5 eV of the Fermi level the density of states, per eV and atom and averaged over about 0.1 eV, is highest (2.59) at the lower end of that range. Within 1.5 eV of the Fermi level it is lowest (0.25) at −0.30 eV."]}, "run_times": {"this_property": ["Our DFT code, r²SCAN single point with density of states (16 atoms, 180 k-points, 864-point k-mesh for the density of states, spin-polarised): 7.2 min on 16 vCPUs (Intel Xeon)."]}}